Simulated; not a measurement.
{"material": "amorphous Co₆₉Ta₁₉Mn₁₂", "family": "amorphous alloys with manganese", "design": {"base": "Co", "second": "Ta", "second_percent": 19, "third": "Mn", "third_percent": 12, "fourth": null, "fourth_percent": 0}, "nominal_atomic_percent": {"Co": 69.0, "Mn": 12.0, "Ta": 19.0}, "method": "One cell of this glass, which learned potentials quenched from the melt and DFT then relaxed. One cell's values scatter about the glass's. So fast a quench leaves more disorder than a real glass has, and the composition may really crystallise or unmix. VASP then calculated the cells in r²SCAN at one k-point, with collinear spin from a ferromagnetic start. A cell counts as relaxed if no force is over 0.15 eV/Å. A learned potential proposes how the ions follow a strain, and directions in which it slides are pinned. That can leave one cell's modulus a fifth too high. The moduli are Voigt's averages, an upper bound. Neighbours are counted within the mean of their solid-angle shells, and their means are over the atoms. The mean bond length averages each kind of bond's median. The formation energy is from the elements' crystals and molecules, whose runs had their own cutoff and k-meshes, with no correction. Manganese's is antiferromagnetic γ-Mn, which r²SCAN put 0.12 eV per atom below the one collinear state that was tried of its real form, α-Mn.", "check_against_measurements": {"summary": "No magnetisation of this sort of alloy was compared with measurement. The spins were held collinear, and each calculation started from a ferromagnet. No other arrangement was tried, so this may not be even the calculation's own lowest state. A real alloy of this sort may be non-collinear, a spin glass or not ferromagnetic at all, so its magnetisation may be far lower, and its density and stiffness may differ with that.", "properties": {}}, "caution": "Some of these results are doubtful; see the notes after them.", "atoms_in_the_cell": {"Co": 69, "Mn": 12, "Ta": 19}, "density_g_per_cm3": 10.83, "youngs_modulus_gpa": 147.915, "mean_coordination": 12.52, "mean_bond_length_angstrom": 2.612, "formation_energy_ev_per_atom": 0.046, "bulk_modulus_gpa": 192.466, "shear_modulus_gpa": 53.908, "failures": ["The run was lost."], "structure_from_the_learned_potential": {"cubic_cell_side_angstrom": 10.77, "positions_angstrom": {"Co": [[7.783, 4.342, 8.946], [1.924, 6.049, 1.678], [3.894, 4.581, 1.118], [0.527, 2.232, 6.825], [9.628, 3.298, 7.916], [2.366, 8.354, 0.657], [7.983, 9.005, 7.169], [8.128, 4.747, 6.59], [0.589, 10.661, 7.349], [2.338, 1.701, 10.723], [1.815, 1.703, 4.528], [10.217, 8.185, 7.751], [6.442, 3.26, 5.177], [7.632, 3.387, 0.349], [8.783, 6.531, 2.876], [2.122, 8.876, 7.272], [3.644, 3.422, 9.749], [5.077, 3.916, 3.125], [6.23, 5.454, 1.49], [4.37, 6.941, 0.619], [5.353, 2.7, 0.885], [4.001, 2.58, 4.784], [3.457, 7.788, 9.123], [7.585, 9.461, 9.478], [5.845, 9.919, 3.764], [0.517, 10.32, 0.562], [5.217, 0.261, 1.619], [9.511, 2.027, 3.36], [10.459, 0.858, 5.152], [1.191, 4.013, 8.662], [7.568, 0.363, 2.501], [2.4, 1.849, 8.342], [3.432, 4.969, 7.805], [2.331, 3.459, 6.237], [4.303, 10.091, 7.795], [9.317, 1.602, 0.966], [1.519, 9.573, 2.605], [2.225, 5.711, 5.65], [10.44, 8.132, 3.917], [5.675, 1.571, 3.493], [0.307, 3.381, 4.472], [4.284, 6.19, 2.865], [2.738, 0.605, 6.391], [4.486, 4.944, 5.325], [8.383, 1.84, 9.408], [6.64, 7.41, 10.471], [9.744, 9.518, 5.728], [5.98, 9.311, 6.144], [8.924, 4.483, 4.291], [5.931, 4.886, 7.287], [4.45, 1.007, 9.819], [8.894, 9.895, 0.662], [9.011, 2.653, 5.703], [1.315, 9.843, 4.998], [5.846, 8.18, 8.281], [6.663, 6.98, 6.252], [6.449, 0.309, 8.119], [9.874, 3.754, 10.299], [3.453, 2.226, 2.216], [3.719, 9.337, 5.485], [0.059, 4.82, 6.346], [0.314, 5.816, 3.967], [3.003, 10.626, 1.096], [7.734, 6.705, 8.368], [5.201, 7.725, 4.399], [1.47, 6.415, 7.94], [9.99, 10.032, 9.279], [9.249, 7.839, 10.053], [5.213, 0.724, 5.778]], "Mn": [[1.611, 3.797, 0.557], [9.894, 5.714, 8.466], [9.068, 0.615, 7.444], [4.299, 8.714, 2.275], [7.234, 2.476, 7.261], [6.949, 0.677, 0.1], [2.658, 5.785, 10.062], [0.828, 7.547, 5.921], [0.873, 8.016, 9.615], [0.392, 5.789, 10.443], [6.08, 2.684, 9.4], [7.789, 8.558, 4.429]], "Ta": [[9.817, 10.28, 2.988], [7.671, 0.57, 5.091], [3.434, 0.124, 3.65], [4.56, 2.637, 7.307], [0.981, 1.616, 2.105], [9.164, 6.767, 5.744], [4.033, 7.17, 6.725], [7.219, 8.418, 1.824], [6.7, 5.743, 4.093], [2.443, 4.29, 3.428], [7.449, 3.09, 2.703], [10.639, 7.708, 1.485], [5.419, 5.337, 9.677], [4.993, 9.353, 10.403], [2.396, 7.549, 3.836], [8.409, 5.786, 0.351], [2.274, 10.224, 9.386], [0.149, 1.607, 9.603], [10.329, 4.326, 2.071]]}}, "structure_relaxed_by_dft": {"cubic_cell_side_angstrom": 10.777, "positions_angstrom": {"Co": [[7.838, 4.493, 8.97], [2.084, 6.321, 1.689], [4.032, 4.613, 1.084], [0.535, 2.243, 6.911], [9.637, 3.344, 8.001], [2.386, 8.33, 0.5], [7.885, 9.012, 6.824], [8.097, 4.728, 6.638], [0.608, 10.606, 7.532], [2.354, 1.663, 10.752], [1.745, 1.682, 4.374], [9.907, 8.579, 7.847], [6.458, 3.154, 5.153], [7.717, 3.297, 0.357], [8.695, 6.409, 2.874], [2.135, 8.895, 7.182], [3.7, 3.385, 9.976], [5.077, 3.873, 3.138], [6.284, 5.375, 1.437], [4.595, 7.027, 0.631], [5.586, 2.658, 1.007], [3.944, 2.514, 4.698], [3.439, 8.04, 9.103], [7.77, 9.562, 9.124], [5.77, 9.866, 3.746], [0.57, 10.314, 0.646], [5.217, 0.223, 1.623], [9.599, 1.997, 3.397], [10.577, 0.862, 5.277], [1.173, 4.128, 8.678], [7.56, 0.281, 2.478], [2.444, 2.003, 8.328], [3.539, 4.559, 7.945], [2.359, 3.323, 6.161], [4.265, 10.118, 7.676], [9.288, 1.345, 0.927], [1.558, 9.25, 2.606], [2.134, 5.537, 5.836], [10.557, 8.052, 3.963], [5.676, 1.567, 3.418], [0.364, 3.444, 4.524], [4.364, 6.177, 2.877], [2.682, 0.664, 6.313], [4.386, 4.89, 5.296], [8.44, 1.908, 9.394], [6.93, 7.765, 10.453], [9.823, 9.503, 5.663], [5.911, 9.275, 6.025], [8.931, 4.421, 4.403], [5.857, 4.674, 7.172], [4.544, 1.047, 9.763], [8.476, 9.495, 0.873], [9.114, 2.621, 5.758], [1.338, 9.804, 4.966], [5.839, 8.314, 8.225], [6.466, 6.88, 6.36], [6.364, 0.32, 8.11], [9.941, 3.853, 10.42], [3.488, 2.245, 2.049], [3.687, 9.291, 5.445], [10.701, 4.749, 6.386], [0.239, 5.823, 4.083], [3.019, 10.579, 1.096], [7.845, 7.008, 8.31], [5.177, 7.648, 4.476], [1.616, 6.39, 8.049], [9.846, 10.317, 9.754], [9.328, 7.873, 10.035], [5.209, 0.637, 5.617]], "Mn": [[1.663, 3.861, 0.545], [9.938, 5.916, 8.377], [9.09, 0.502, 7.483], [3.999, 8.639, 2.321], [7.32, 2.434, 7.28], [6.966, 0.661, 10.748], [2.894, 5.863, 10.018], [0.635, 7.376, 6.178], [0.868, 8.272, 9.435], [0.386, 5.952, 10.611], [6.014, 3.005, 9.403], [7.934, 8.716, 4.178]], "Ta": [[9.944, 10.354, 2.998], [7.717, 0.627, 5.032], [3.423, 0.138, 3.597], [4.631, 2.379, 7.213], [0.921, 1.7, 2.005], [9.0, 6.78, 5.686], [3.944, 7.016, 6.89], [6.606, 7.903, 2.069], [6.683, 5.622, 4.154], [2.443, 4.274, 3.354], [7.579, 3.085, 2.759], [10.448, 7.779, 1.546], [5.549, 5.943, 9.348], [5.036, 9.383, 10.409], [2.458, 7.346, 4.208], [8.428, 5.827, 0.28], [2.4, 10.385, 9.383], [0.219, 1.737, 9.621], [10.291, 4.391, 2.146]]}}, "notes_on_the_results": {"known_limit": "This method's moduli of metallic glasses are probably too high for r²SCAN, because DFT's stresses are taken along the ions' moves that a learned potential proposes. "}, "run_times": ["melt and quench on the learned potential PET-OMat-S 1.0 (with VASP's single points, to correct its pressure), 4 runs (100 atoms): 2,522 to 6,161 s each on 16 vCPUs (AMD EPYC, Intel Xeon).", "r²SCAN relaxation in VASP, 4 runs (100 atoms): 3,457 to 14,012 s each on 16 vCPUs (AMD EPYC, Intel Xeon).", "r²SCAN elastic constants in VASP, 4 runs (100 atoms): 3,344 to 6,590 s each on 16 vCPUs (AMD EPYC, Intel Xeon)."]}